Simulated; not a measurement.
{"property": "wetting of a surface by a metal: the energies of its first pseudomorphic layers", "metal": "Pt", "substrate": "monolayer MoS₂", "series": ["Whole layers on monolayer MoS₂, by the metal", "Whole layers of Pt, by the substrate"], "slab": "It's one free-standing layer. Its cell has 3 atoms.", "method": "Plane-wave PAW DFT, with a dipole correction, a 15×15 k-mesh and 0.15 eV of Gaussian smearing, from which the energies are extrapolated to none. r²SCAN+rVV10 (cutoff 570 eV) chose the structures. PBEsol (420 eV) and rev-vdW-DF2 (420 eV) relaxed those again wherever they give a value, with no wider search. Each of these has its own lattice constant. In the DFT code each final energy had a search for lower electronic states with collinear spins, which doesn't try every magnetic order. There is no spin–orbit, zero-point or thermal term, and no vibrations were calculated. The free atom is in each method's lowest state, which needn't be the real atom's.", "search": "Each layer has one atom in the face's smallest cell. It was relaxed from several symmetric places on each of the lowest stacks so far. Each method then relaxed the best again from a shifted start with no symmetry, while the other places may be saddles. Structures in which the metal tears the sheet weren't searched for, and can lie lower. The face's smallest cell allows nothing with a longer period, such as a slightly denser or looser layer, a dislocation, a ripple, or an alloy or antiferromagnetic order within a layer, any of which could lie lower. The clean face is unreconstructed too, which favours wetting where the real one reconstructs.", "definitions": "A layer's energy is the best stack's with it less the best without it, for each atom, over the unstrained bulk metal. If the first is negative, a whole layer is lower than large islands on this bare surface, so the metal wets it in equilibrium. If it's positive, this pseudomorphic layer alone doesn't wet.", "known_errors": "This method missed our own mark against measurements. In r²SCAN+rVV10 the first layer's sign gave the observed growth in 29 of 35 pairs, and wrongly said 'wets' in 1 and 'does not wet' in 5, while guessing that metals alone are wetted gets 29. Most of the latter misses are cobalt's. Real growth needn't be in equilibrium, and no nitride or carbide was among those pairs. On twelve of their own faces, metals' layers, which should be zero, were within 0.04 eV of it (about 1% of their cohesive energies). The smallest cell can hold a layer that isn't stable. ", "doubts": ["Some of these results are doubtful; see the notes after them."], "layers'_energies_over_the_bulk_metal_eV": {"layer 1": {"r²SCAN+rVV10": 1.94, "PBEsol": 1.91, "rev-vdW-DF2": 1.81}, "layer 2": {"r²SCAN+rVV10": 0.36, "PBEsol": 0.31, "rev-vdW-DF2": 0.27}, "layer 3": {"r²SCAN+rVV10": 0.2, "PBEsol": 0.22, "rev-vdW-DF2": 0.17}}, "agreement_on_the_sign": {"layer 1": "all 3 methods agree", "layer 2": "all 3 methods agree", "layer 3": "all 3 methods agree"}, "first_layer's_change_of_the_surface_energy_J_per_m2": {"r²SCAN+rVV10": 3.56, "PBEsol": 3.58, "rev-vdW-DF2": 3.34}, "first_layer's_binding_against_free_atoms_eV": {"r²SCAN+rVV10": 4.17, "PBEsol": 4.5, "rev-vdW-DF2": 4.09}, "free_atom's_unpaired_electrons": {"r²SCAN+rVV10": 2.0, "PBEsol": 2.0, "rev-vdW-DF2": 2.0}, "bulk_metal_cohesive_energy_eV": {"r²SCAN+rVV10": 6.11, "PBEsol": 6.41, "rev-vdW-DF2": 5.9}, "in_r²SCAN+rVV10": {"surface_cell_ang": [[3.172, 0.0], [1.586, 2.747]], "bulk_metal": "fcc, with a = 3.926 Å", "principal_strains_of_the_layers_percent": {"against its own fcc (111)": [14.3, 14.3]}, "clean_slab": {"highest_filled_and_lowest_empty_level_on_the_mesh_from_the_vacuum_eV": [-6.16, -4.39]}, "with 1 layer": {"neighbours_beneath_from_the_first_layer_up": ["1 S at 2.21 Å, and straight above S at a depth of 2.21 Å"], "top_layer's_other_places_over_this_one_eV": {"2 S at 2.37 Å": 0.3, "3 S at 2.39 Å, and straight above Mo at a depth of 3.14 Å": 0.32, "3 S at 2.54 Å": 0.5}, "bader_charges_from_the_first_layer_up_e": [-0.03], "Hirshfeld_moments_from_the_first_layer_up_muB": [0.62], "top_layer's_d_band_centre_within_-10_to_8_eV_of_the_Fermi_level_eV": -2.08, "work_function_eV": 5.13, "atoms_ang": ["S 1.586 0.916 2.041", "Mo 0.000 0.000 3.596", "S 1.586 0.916 5.155", "Pt 1.586 0.916 7.364"]}, "with 2 layers": {"neighbours_beneath_from_the_first_layer_up": ["1 S at 2.26 Å, and straight above S at a depth of 2.26 Å", "3 Pt at 2.66 Å"], "bader_charges_from_the_first_layer_up_e": [0.08, -0.06], "Hirshfeld_moments_from_the_first_layer_up_muB": [0.5, 0.54], "top_layer's_d_band_centre_within_-10_to_8_eV_of_the_Fermi_level_eV": -1.8, "work_function_eV": 5.73, "atoms_ang": ["S 1.586 0.916 2.030", "Mo 0.000 0.000 3.583", "S 1.586 0.916 5.150", "Pt 1.586 0.916 7.414", "Pt 3.172 1.832 9.345"]}, "with 3 layers": {"neighbours_beneath_from_the_first_layer_up": ["1 S at 2.32 Å, and straight above S at a depth of 2.32 Å", "3 Pt at 2.65 Å", "3 Pt at 2.60 Å, and straight above Mo at a depth of 7.64 Å"], "bader_charges_from_the_first_layer_up_e": [-0.02, 0.13, -0.08], "Hirshfeld_moments_from_the_first_layer_up_muB": [0.0, 0.0, 0.0], "top_layer's_d_band_centre_within_-10_to_8_eV_of_the_Fermi_level_eV": -2.07, "work_function_eV": 5.22, "atoms_ang": ["S 1.586 0.916 2.032", "Mo 0.000 0.000 3.587", "S 1.586 0.916 5.157", "Pt 1.586 0.916 7.473", "Pt 3.172 1.832 9.388", "Pt 4.759 2.747 11.230"]}}, "notes_on_the_results": {"doubts": ["The program questioned the state or energy of the free atom in PBEsol (fractionally_occupied_shell) and the free atom in rev-vdW-DF2 (fractionally_occupied_shell)."]}, "run_times": ["r²SCAN+rVV10 scan of a sheet's lattice constant in the DFT code (3 atoms): 13 s on 8 vCPUs (AMD EPYC).", "r²SCAN+rVV10 relaxation of a clean slab (3 atoms): 16 s on 16 vCPUs (AMD EPYC).", "r²SCAN+rVV10 relaxation of whole layers, with the search for lower states, in the DFT code, 40 runs (4 to 6 atoms): 30 to 262 s each on 8 vCPUs (AMD EPYC, Intel Xeon).", "r²SCAN+rVV10 relaxation of whole layers from a shifted start, with no symmetry, in the DFT code, 3 runs (4 to 6 atoms): 35 to 67 s each on 8 vCPUs (AMD EPYC).", "PBEsol scan of a sheet's lattice constant in the DFT code (3 atoms): 12 s on 8 vCPUs (AMD EPYC).", "PBEsol relaxation of a clean slab (3 atoms): 4 s on 16 vCPUs (AMD EPYC).", "PBEsol relaxation of whole layers, with the search for lower states, in the DFT code, 3 runs (4 to 6 atoms): 20 to 28 s each on 8 vCPUs (AMD EPYC).", "PBEsol relaxation of whole layers from a shifted start, with no symmetry, in the DFT code, 3 runs (4 to 6 atoms): 17 to 28 s each on 8 vCPUs (AMD EPYC).", "rev-vdW-DF2 scan of a sheet's lattice constant in the DFT code (3 atoms): 16 s on 8 vCPUs (AMD EPYC).", "rev-vdW-DF2 relaxation of a clean slab (3 atoms): 4 s on 16 vCPUs (AMD EPYC).", "rev-vdW-DF2 relaxation of whole layers, with the search for lower states, in the DFT code, 3 runs (4 to 6 atoms): 26 to 39 s each on 8 vCPUs (AMD EPYC).", "rev-vdW-DF2 relaxation of whole layers from a shifted start, with no symmetry, in the DFT code, 3 runs (4 to 6 atoms): 21 to 29 s each on 8 vCPUs (AMD EPYC).", "r²SCAN+rVV10 single point of a clean slab, with the search for lower states, in the DFT code (3 atoms): 21 s on 16 vCPUs (AMD EPYC).", "r²SCAN+rVV10 states of a free atom in the DFT code (1 atoms): 323 s on 8 vCPUs (AMD EPYC).", "r²SCAN+rVV10 relaxation of a bulk metal in the DFT code (1 atoms): 10 s on 8 vCPUs (AMD EPYC).", "PBEsol single point of a clean slab, with the search for lower states, in the DFT code (3 atoms): 12 s on 16 vCPUs (AMD EPYC).", "PBEsol states of a free atom in the DFT code (1 atoms): 16 s on 8 vCPUs (AMD EPYC).", "PBEsol relaxation of a bulk metal in the DFT code (1 atoms): 7 s on 8 vCPUs (AMD EPYC).", "rev-vdW-DF2 single point of a clean slab, with the search for lower states, in the DFT code (3 atoms): 10 s on 16 vCPUs (AMD EPYC).", "rev-vdW-DF2 states of a free atom in the DFT code (1 atoms): 41 s on 8 vCPUs (AMD EPYC).", "rev-vdW-DF2 relaxation of a bulk metal in the DFT code (1 atoms): 9 s on 8 vCPUs (AMD EPYC)."]}